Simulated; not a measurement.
{"what": "One Ar atom of 50 eV hits Si(100)-(2×1), with one H on each dimer atom, along the normal, as an ion from a plasma would", "aimed_at": "point 2 of an evenly scattered sequence", "series": "Other records change one of the energy, the projectile, the angle, the aim and the surface.", "method": "Born–Oppenheimer dynamics on r²SCAN forces from plane-wave PAW DFT in VASP, at a cutoff of 400 eV, with the PAW files Si_GW, H_GW and Ar_GW, the Γ point, Gaussian smearing of 0.08 eV and no dipole correction. Our script moved the atoms by velocity Verlet, with a varying time step. The slab was relaxed in r²SCAN, to forces of 0.04 eV/Å, and starts at rest, with no thermal or zero-point motion. The Ar arrives as a neutral atom with 50 eV far from the surface, and stands for an ion that has been neutralised on its way in. The atoms at the slab's back are on weak springs, with friction and a mass of at least 16 daltons, so that they take up the shock as a deep solid would. Atoms over 6.1 Å to the side of the first contact have a weaker friction, which takes up what would have spread sideways, unless the projectile has touched them or they're off their sites. Spin-polarised states are tried as atoms come loose. They're also tried every 70 steps while a bond is broken. If a trial's state is lower, and the atom or group that gains the moment is loose, that gets the difference back as motion, having been pulled back by too high a state. Otherwise the difference is lost. Whatever comes clear of the slab is taken out of the cell, and its energy is corrected for the rest of its way by calculating it and the slab apart. The run ends 60 fs after the last atom had 1 eV or was on its way out, or at a limit of time or steps. It goes on for up to 510 fs after the hardest collision while a halogen, or a projectile heavier than He, is driven in and most of the energy is potential, since it may then rebound. If a bond has changed, an atom other than H is over 2 Å from its place, or the slab has gained or lost an atom, it's then relaxed with its back held, which is a sudden quench. Any fall to another spin state that VASP made by itself, between trials, counts in the total's error.", "surface": "The slab was cut from the bulk crystal, with 7 atomic layers and an H-capped back. The lowest 2 layers and their H are held. This is the flat monohydride, whereas a wafer that was last cleaned in HF is rougher and richer in H. For this impact it was repeated sideways, to 2 times the area and thickened by 2.7 Å of its crystal. The cell is Si₁₄₄H₄₈, over 236 Å², and 13.1 Å thick. Here only 64 atoms count as its back, and the rest are free.", "known_errors": "This is one trajectory, and no yield or mean. The first collision changes smoothly with the aim and the energy, but what leaves and what damage stays can change wholly with a shift of a few tenths of an Å, as a real surface's vibrations would bring. The surface is undamaged, where one under a plasma is soon disordered. The electrons stay in their ground state, so an ion's neutralisation energy and any heating of the electrons are left out. Along the part of its path that lies no more than 1 Å outside the slab, Lindhard and Scharff's formula puts the projectile's loss to them at 1.2 eV (2% of its energy), which is only a rough guide for so slow an atom. The usual cells' sizes and frictions were tested with the learned potential NEP89 and a ZBL repulsion, on 780 impacts of Ar at 25 to 75 eV on 13 surfaces, against cells of about 800 to 1,500 atoms, which for the amorphous ones were wider but no deeper. The projectile's fate was the same in 97%, and the energy that it kept differed by a mean 0.4% of the impact's. Where either cell lost an atom off its top, both lost as many in about 70%. The counts of broken bonds differed by 28% of their mean. This sort of impact hasn't been checked against measurements.", "depths": "Depths count down from the host's top, which is the highest atom of its own elements in the slab at rest, outside any loose molecule, and are negative above that. Bonds are judged by distance.", "first_atoms_near_the_line_of_flight_in_r²SCAN": [{"atom": "H", "depth_Å": -1.4, "off_the_line_by_Å": 0.35, "bonded_to": "1 Si", "its_shortest_bond_Å": 1.49, "Bader_charge_e": -0.62}, {"atom": "Si", "depth_Å": 0.0, "off_the_line_by_Å": 0.28, "bonded_to": "3 Si and 1 H", "its_shortest_bond_Å": 1.49, "Bader_charge_e": 0.69}, {"atom": "Si", "depth_Å": 1.21, "off_the_line_by_Å": 1.79, "bonded_to": "4 Si", "its_shortest_bond_Å": 2.35}, {"atom": "Si", "depth_Å": 4.03, "off_the_line_by_Å": 1.43, "bonded_to": "4 Si", "its_shortest_bond_Å": 2.33}], "outcome_in_r²SCAN": "The Ar is reflected, and keeps 1.68 eV (3.4% of its energy). Knocked off the top: H. Once relaxed, atoms of the slab that have moved by over 1 Å: 3 Si and 1 H (the deepest began 5.3 Å beneath the host's top), of which 1 took a like atom's place. The furthest move is 3.69 Å. Bonds between its remaining atoms that are broken: 6 Si–Si. New ones: 7 Si–Si (2.30 to 2.59 Å).", "the_trajectory_in_r²SCAN": {"fs": 443, "steps": 336, "the_projectile's_greatest_depth_Å": 0.35, "its_closest_approaches_Å": {"H": 1.47, "Si": 1.42}, "falls_to_a_lower_electronic_state": ["0.03 eV at 38 fs"], "what_came_clear": [{"what": "H", "through": "the top", "clear_after_fs": 89, "from_depths_Å": [-1.4], "kinetic_energy_far_away_eV": 3.13, "degrees_from_the_normal": 49, "cost_of_the_rest_of_its_way_when_taken_out_eV": -0.03}, {"what": "Ar", "through": "the top", "clear_after_fs": 311, "kinetic_energy_far_away_eV": 1.68, "degrees_from_the_normal": 31, "turned_by_degrees": 149, "cost_of_the_rest_of_its_way_when_taken_out_eV": 0.03}], "greatest_kinetic_energy_of_one_of_the_slab's_atoms_eV": {"Si": {"in_the_trajectory": 31.84, "from_a_head-on_collision_of_two_free_atoms": 48.48}, "H": {"in_the_trajectory": 6.08, "from_a_head-on_collision_of_two_free_atoms": 4.8}}, "where_the_energy_is_at_the_end_eV": {"the_motion_of_all_that_left": 4.81, "the_motion_of_all_that_stayed": 6.09, "potential_energy": 19.16, "taken_up_by_friction": 19.65, "lost_in_changes_of_electronic_state": 0.09, "lost_by_the_total's_error": 0.2}, "some_steps": {"columns": ["fs", "the projectile's depth, Å", "its kinetic energy, eV", "its nearest atom, Å", "the slab's kinetic energy, eV", "the potential energy, eV"], "rows": [[0.8, -4.32, 50.0, "H 2.94", 0.0, 0.0], [5.0, -3.67, 49.85, "H 2.31", 0.0, 0.15], [9.2, -3.02, 48.75, "H 1.75", 0.08, 1.18], [13.5, -2.37, 44.18, "H 1.47", 1.38, 4.47], [18.0, -1.74, 37.89, "Si 1.85", 6.59, 5.53], [23.1, -1.12, 20.24, "Si 1.43", 12.35, 17.43], [23.9, -1.04, 16.01, "Si 1.42", 15.67, 18.34], [34.4, -0.56, 3.17, "Si 2.42", 37.65, 9.16], [97.6, 0.33, 1.16, "Si 2.87", 13.95, 29.12], [192.2, -0.55, 1.09, "H 2.69", 12.55, 23.98], [242.8, -1.55, 1.47, "H 3.21", 12.04, 21.36], [311.0, -3.16, 1.7, "H 3.62", 8.84, 21.04], [352.8, null, null, null, 10.65, 17.74], [436.4, null, null, null, 6.29, 19.18]]}}, "the_hardest_collision": {"about": "The step with the greatest force on the projectile, before anything had left. Its potential energy counts from the slab at rest and the projectile far away, and is a single point in each method on r²SCAN's structures. ", "fs": 23.9, "depth_Å": -1.04, "nearest_atom": "Si", "distance_Å": 1.42, "r²SCAN_force_eV_per_Å": 59.5, "the_projectile's_kinetic_energy_eV": 16.01, "potential_energy_eV": {"r²SCAN": 18.34, "r²SCAN+rVV10": 18.18, "PBEsol": 17.49, "RPBE": 18.79}, "the_methods'_spread": "1.30 eV, which is 3% of the impact's energy"}, "afterwards": {"about": "The slab was relaxed in r²SCAN to forces of 0.05 eV/Å, which can leave a few tenths of an eV of strain. The lasting energy is that of this slab, and of each atom or group that was taken out, relaxed and at rest, over the untouched slab's and the free projectile's. The other methods' are single points on r²SCAN's structures. One k-point couples the damage to its periodic images, so each method's value includes +0.60 eV, by which a shifted 2×2 mesh changes r²SCAN's on the same structures.", "lasting_energy_eV (negative is downhill)": {"r²SCAN": 9.49, "r²SCAN+rVV10": 9.45, "PBEsol": 8.52, "RPBE": 8.69}, "methods_on_its_sign": "they agree", "starting_places_with_no_like_atom_within_1_Å": "2 Si and 2 H", "net_moment_before_and_after_μB": [0.0, 1.0], "the_furthest_moves_of_over_1_Å": ["Si from -0.28 0.03 0.00 to 0.29 -0.54 -3.61", "Si from -1.13 0.88 -4.03 to -1.95 1.70 -5.86", "Si from -2.52 2.27 -5.29 to -2.15 1.90 -3.65", "H from -2.36 2.11 1.39 to -3.19 2.94 1.34"]}, "starting_structure": {"about": "36 atoms at and beneath the first contact, relaxed in r²SCAN. All places are in Cartesian Å, with x and y from the aim, and z from the host's top. The line of flight crosses x = y = 0 at z = 3.39.", "cell": [[10.872, 10.872, 0.0], [-10.872, 10.872, 0.0], [0.0, 0.0, 27.1]], "r²SCAN_gap_on_these_k-points_eV": 1.33, "atoms": ["H 0.09 -0.34 1.40", "H -2.36 2.11 1.39", "H 2.81 2.38 1.40", "H -2.62 -3.06 1.40", "H 3.08 -3.32 1.39", "H 0.36 4.83 1.39", "H -5.08 -0.61 1.39", "H 5.79 -0.61 1.39", "Si -0.28 0.03 0.00", "Si 2.44 2.75 0.00", "Si -3.00 -2.68 0.00", "Si -1.98 1.74 -0.01", "Si 0.73 4.45 -0.01", "Si -4.70 -0.98 -0.01", "Si 3.45 -3.70 -0.01", "Si 1.51 0.96 -1.21", "Si -1.21 -1.76 -1.21", "Si 4.23 3.68 -1.21", "Si -3.93 -4.48 -1.21", "Si -1.05 3.52 -1.22", "Si -3.77 0.81 -1.22", "Si 4.38 -1.91 -1.22", "Si 1.66 -4.63 -1.22", "Si 2.94 -0.47 -2.45", "Si 0.22 -3.19 -2.45", "Si -2.49 4.96 -2.45", "Si -5.21 2.24 -2.45", "Si 0.23 2.24 -2.71", "Si -2.49 -0.48 -2.71", "Si 1.59 -1.84 -3.84", "Si 4.30 0.88 -3.84", "Si -1.13 -4.55 -3.84", "Si -1.13 0.88 -4.03", "Si 1.59 3.60 -4.03", "Si -3.84 -1.84 -4.03", "Si 0.26 -0.51 -5.30"]}, "run_times": ["r²SCAN relaxation in VASP (192 atoms): 1,666 s on 32 vCPUs (AMD EPYC).", "single points of a free atom or molecule in VASP, in several spin states (r²SCAN), 2 runs (1 atoms): 30 to 32 s each on 16 vCPUs (AMD EPYC).", "a leg of a r²SCAN trajectory in VASP, 9 runs (193 atoms): 3,558 to 10,355 s each on 32 vCPUs (AMD EPYC, Intel Xeon).", "r²SCAN relaxation in VASP, after an impact (191 atoms): 12,603 s on 32 vCPUs (AMD EPYC).", "single points in VASP (r²SCAN, r²SCAN+rVV10, PBEsol, RPBE), 3 runs (191 to 193 atoms): 317 to 871 s each on 32 vCPUs (AMD EPYC, Intel Xeon).", "single points of a free atom or molecule in VASP, in several spin states (r²SCAN, r²SCAN+rVV10, PBEsol, RPBE), 2 runs (1 atoms): 54 to 65 s each on 16 vCPUs (AMD EPYC).", "single point in VASP (r²SCAN), 2 runs (191 to 192 atoms): 576 to 940 s each on 32 vCPUs (Intel Xeon).", "r²SCAN single point in VASP, with Bader's charges by critic2 (192 atoms): 299 s on 32 vCPUs (Intel Xeon)."]}